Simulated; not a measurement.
{"series": "Clusters of 4 atoms on Si(100)-(2×1), with one H on each dimer atom", "what_changes": "the metal", "about": "These values are gathered from the members' own records, and the series may have further members that aren't given here. A pair of members is compared in the methods that have both. The methods disagree on it if two put it in opposite orders, each by more than any stated margin, and it's otherwise too close to tell if one is within that margin. Signs are counted likewise. A percentage is null where the mean size is within the margin. Agreement between methods doesn't show that they're right.", "quantities": [{"quantity": "heaped less flat, for the whole cluster (positive if flat is lower), in eV", "methods_and_checks": ["Slab DFT in our DFT code, on the lowest flat and heaped clusters that a search with learned potentials and DFT found. Each semilocal method relaxed those, and any hybrid's or VASP's values are single points. A positive binding is a gain. One that breaks or much stretches a bond of the slab counts as reacted, and is used only where no other was found, or where most clusters react. A cluster is heaped if an atom sits on top of others, or stands over 1.2 Å above one and clearly further from the slab, so an upright one counts. Any other is called flat, and can be tilted, puckered or even three-dimensional. Either may be a saddle. This method missed our own marks against measurements. In r²SCAN+rVV10, dimers' binding on metals had a median error of 47% (0.09 eV; always guessing the measured median gives 34%), too strong in 6 of 14, with the right sign in 10 of 11 changes over 0.1 eV. Lone atoms' binding, nearly all on metals, had a median error of 26% (0.53 eV; always guessing the measured median gives 15%), too strong in 21 of 26, with the right sign in 48 of 62 changes over 0.1 eV. Whether the flat cluster of six is the lower gave the observed wetting in 50 of 59 pairs, and wrongly said 'wets' in 9 and 'does not wet' in 0, while guessing that metals alone are wetted gets 50. No nitride, silica or passivated face was among these. The search can miss a form's lowest cluster, and the slab, its mesh or a sheet's cell can be too small. A search of twice the effort from another seed, on 25 random pairs whose surface mostly stays intact, ended over 0.1 eV lower for 8 of 129 structures and as much higher for 1 (by at most 1.2 eV, or 11% of that one's binding against free atoms). It found 6 forms that the first hadn't, and missed 3. With a denser mesh (and a metal one layer thicker) or a wider sheet, the binding per atom of 12 clusters of four against free atoms moved by at most 0.09 eV (2%). Heaped less flat moved by at most 0.11 eV (10% of its mean size), but for one case whose new search missed the lowest heap, by 2.0 eV."], "members": [{"member": "Ag", "note": "Its flat form's atoms differ in height by 0.9 Å, so that form isn't a level layer. A reacted structure lies 0.5 eV lower in r²SCAN+rVV10. Its own record lists doubts.", "r²SCAN+rVV10": 0.14, "PBEsol": 0.33, "rev-vdW-DF2": 0.03, "HSE06+D3(BJ)": 0.07}, {"member": "Bi", "note": "Its flat form's atoms differ in height by 1.3 Å, so that form isn't a level layer. Its own record lists doubts.", "r²SCAN+rVV10": -1.61, "rev-vdW-DF2": -1.74, "HSE06+D3(BJ)": -1.75}, {"member": "Cu", "note": "Its flat form's atoms differ in height by 1.3 Å, so that form isn't a level layer. A reacted structure lies 0.9 eV lower in r²SCAN+rVV10. In PBEsol a structure is from another search. Its own record lists doubts.", "r²SCAN+rVV10": 0.16, "PBEsol": 0.03, "rev-vdW-DF2": 0.12, "HSE06+D3(BJ)": 0.04}, {"member": "In", "note": "Its flat form's atoms differ in height by 1.8 Å, so that form isn't a level layer. A reacted structure lies 0.3 eV lower in r²SCAN+rVV10. Its own record lists doubts.", "r²SCAN+rVV10": 0.23, "PBEsol": 0.31, "rev-vdW-DF2": 0.19, "HSE06+D3(BJ)": 0.29}, {"member": "Mg", "note": "A reacted structure lies 0.7 eV lower in r²SCAN+rVV10. Its own record lists doubts.", "r²SCAN+rVV10": 0.27, "PBEsol": 0.41, "rev-vdW-DF2": 0.17, "HSE06+D3(BJ)": 0.31}, {"member": "Sn", "note": "A reacted structure lies 0.4 eV lower in r²SCAN+rVV10. Its own record lists doubts.", "r²SCAN+rVV10": -0.11, "PBEsol": -0.2, "rev-vdW-DF2": -0.03, "HSE06+D3(BJ)": -0.17}, {"member": "Zn", "note": "Its own record lists doubts.", "r²SCAN+rVV10": -0.07, "PBEsol": 0.12, "rev-vdW-DF2": -0.22, "HSE06+D3(BJ)": -0.03}], "agreement": {"margin": 0.05, "all methods": {"on_each_member's_sign": {"agree": 3, "disagree": 1, "too_close_to_tell": 3}, "on_each_pair's_order": {"agree": 15, "disagree": 3, "too_close_to_tell": 3}}, "rev-vdW-DF2 against r²SCAN+rVV10": {"on_each_member's_sign": {"agree": 5, "disagree": 0, "too_close_to_tell": 2}, "on_each_pair's_order": {"agree": 17, "disagree": 0, "too_close_to_tell": 4}, "mean_difference": -0.07, "mean_absolute_difference_as_percent_of_the_mean_size": 25.1, "mean_absolute_difference_in_changes_between_members_as_percent_of_their_mean_size": 14.4}, "HSE06+D3(BJ) against r²SCAN+rVV10": {"on_each_member's_sign": {"agree": 5, "disagree": 0, "too_close_to_tell": 2}, "on_each_pair's_order": {"agree": 18, "disagree": 0, "too_close_to_tell": 3}, "mean_difference": -0.0357, "mean_absolute_difference_as_percent_of_the_mean_size": 20.5, "mean_absolute_difference_in_changes_between_members_as_percent_of_their_mean_size": 15.7}, "PBEsol against r²SCAN+rVV10": {"on_each_member's_sign": {"agree": 4, "disagree": 1, "too_close_to_tell": 1}, "on_each_pair's_order": {"agree": 10, "disagree": 1, "too_close_to_tell": 4}, "mean_difference": 0.0633, "mean_absolute_difference_as_percent_of_the_mean_size": 83.7, "mean_absolute_difference_in_changes_between_members_as_percent_of_their_mean_size": 88.7}}}, {"quantity": "binding per atom, against lone adatoms, in eV", "methods_and_checks": ["Slab DFT in our DFT code, on the lowest flat and heaped clusters that a search with learned potentials and DFT found. Each semilocal method relaxed those, and any hybrid's or VASP's values are single points. A positive binding is a gain. One that breaks or much stretches a bond of the slab counts as reacted, and is used only where no other was found, or where most clusters react. A cluster is heaped if an atom sits on top of others, or stands over 1.2 Å above one and clearly further from the slab, so an upright one counts. Any other is called flat, and can be tilted, puckered or even three-dimensional. Either may be a saddle. This method missed our own marks against measurements. In r²SCAN+rVV10, dimers' binding on metals had a median error of 47% (0.09 eV; always guessing the measured median gives 34%), too strong in 6 of 14, with the right sign in 10 of 11 changes over 0.1 eV. Lone atoms' binding, nearly all on metals, had a median error of 26% (0.53 eV; always guessing the measured median gives 15%), too strong in 21 of 26, with the right sign in 48 of 62 changes over 0.1 eV. Whether the flat cluster of six is the lower gave the observed wetting in 50 of 59 pairs, and wrongly said 'wets' in 9 and 'does not wet' in 0, while guessing that metals alone are wetted gets 50. No nitride, silica or passivated face was among these. The search can miss a form's lowest cluster, and the slab, its mesh or a sheet's cell can be too small. A search of twice the effort from another seed, on 25 random pairs whose surface mostly stays intact, ended over 0.1 eV lower for 8 of 129 structures and as much higher for 1 (by at most 1.2 eV, or 11% of that one's binding against free atoms). It found 6 forms that the first hadn't, and missed 3. With a denser mesh (and a metal one layer thicker) or a wider sheet, the binding per atom of 12 clusters of four against free atoms moved by at most 0.09 eV (2%). Heaped less flat moved by at most 0.11 eV (10% of its mean size), but for one case whose new search missed the lowest heap, by 2.0 eV."], "members": [{"member": "Ag", "note": "Its flat form's atoms differ in height by 0.9 Å, so that form isn't a level layer. A reacted structure lies 0.5 eV lower in r²SCAN+rVV10. Its own record lists doubts.", "r²SCAN+rVV10": 0.61, "PBEsol": 0.45, "rev-vdW-DF2": 0.57, "HSE06+D3(BJ)": 0.6}, {"member": "Bi", "note": "Its flat form's atoms differ in height by 1.3 Å, so that form isn't a level layer. Its own record lists doubts.", "r²SCAN+rVV10": 1.82, "PBEsol": 2.02, "rev-vdW-DF2": 2.06, "HSE06+D3(BJ)": 1.81}, {"member": "Cu", "note": "In r²SCAN+rVV10 the lone adatom has sunk into the surface, while 2 of the 4 atoms of the cluster that the energies use lie over 1.5 Å higher. So its bindings against lone adatoms include the cost of bringing those up, and don't say how atoms bind when they meet on top of the surface. Its flat form's atoms differ in height by 1.3 Å, so that form isn't a level layer. A reacted structure lies 0.9 eV lower in r²SCAN+rVV10. In PBEsol a structure is from another search. Its own record lists doubts.", "r²SCAN+rVV10": 0.54, "PBEsol": 0.39, "rev-vdW-DF2": 0.59, "HSE06+D3(BJ)": 0.57}, {"member": "In", "note": "Its flat form's atoms differ in height by 1.8 Å, so that form isn't a level layer. A reacted structure lies 0.3 eV lower in r²SCAN+rVV10. Its own record lists doubts.", "r²SCAN+rVV10": 0.5, "PBEsol": 0.3, "rev-vdW-DF2": 0.42, "HSE06+D3(BJ)": 0.34}, {"member": "Mg", "note": "A reacted structure lies 0.7 eV lower in r²SCAN+rVV10. Its own record lists doubts.", "r²SCAN+rVV10": 0.33, "PBEsol": 0.31, "rev-vdW-DF2": 0.16, "HSE06+D3(BJ)": 0.25}, {"member": "Sb", "note": "Its flat form's atoms differ in height by 1.8 Å, so that form isn't a level layer. Its own record lists doubts.", "r²SCAN+rVV10": 2.14, "PBEsol": 1.8, "rev-vdW-DF2": 2.04, "HSE06+D3(BJ)": 2.03}, {"member": "Sn", "note": "A reacted structure lies 0.4 eV lower in r²SCAN+rVV10. Its own record lists doubts.", "r²SCAN+rVV10": 1.4, "PBEsol": 1.04, "rev-vdW-DF2": 1.3, "HSE06+D3(BJ)": 1.31}, {"member": "Zn", "note": "Its own record lists doubts.", "r²SCAN+rVV10": 0.2, "PBEsol": 0.22, "rev-vdW-DF2": 0.08, "HSE06+D3(BJ)": 0.02}], "agreement": {"margin": 0.04, "all methods": {"on_each_member's_sign": {"agree": 7, "disagree": 0, "too_close_to_tell": 1}, "on_each_pair's_order": {"agree": 24, "disagree": 1, "too_close_to_tell": 3}}, "PBEsol against r²SCAN+rVV10": {"on_each_member's_sign": {"agree": 8, "disagree": 0}, "on_each_pair's_order": {"agree": 25, "disagree": 1, "too_close_to_tell": 2}, "mean_difference": -0.126, "mean_absolute_difference_as_percent_of_the_mean_size": 19.2, "mean_absolute_difference_in_changes_between_members_as_percent_of_their_mean_size": 26.3}, "rev-vdW-DF2 against r²SCAN+rVV10": {"on_each_member's_sign": {"agree": 8, "disagree": 0}, "on_each_pair's_order": {"agree": 25, "disagree": 0, "too_close_to_tell": 3}, "mean_difference": -0.04, "mean_absolute_difference_as_percent_of_the_mean_size": 11.9, "mean_absolute_difference_in_changes_between_members_as_percent_of_their_mean_size": 16.5}, "HSE06+D3(BJ) against r²SCAN+rVV10": {"on_each_member's_sign": {"agree": 7, "disagree": 0, "too_close_to_tell": 1}, "on_each_pair's_order": {"agree": 26, "disagree": 0, "too_close_to_tell": 2}, "mean_difference": -0.0763, "mean_absolute_difference_as_percent_of_the_mean_size": 8.9, "mean_absolute_difference_in_changes_between_members_as_percent_of_their_mean_size": 10.6}}}, {"quantity": "energy per atom over the bulk metal, in eV", "methods_and_checks": ["Slab DFT in our DFT code, on the lowest flat and heaped clusters that a search with learned potentials and DFT found. Each semilocal method relaxed those, and any hybrid's or VASP's values are single points. A positive binding is a gain. One that breaks or much stretches a bond of the slab counts as reacted, and is used only where no other was found, or where most clusters react. A cluster is heaped if an atom sits on top of others, or stands over 1.2 Å above one and clearly further from the slab, so an upright one counts. Any other is called flat, and can be tilted, puckered or even three-dimensional. Either may be a saddle. This method missed our own marks against measurements. In r²SCAN+rVV10, dimers' binding on metals had a median error of 47% (0.09 eV; always guessing the measured median gives 34%), too strong in 6 of 14, with the right sign in 10 of 11 changes over 0.1 eV. Lone atoms' binding, nearly all on metals, had a median error of 26% (0.53 eV; always guessing the measured median gives 15%), too strong in 21 of 26, with the right sign in 48 of 62 changes over 0.1 eV. Whether the flat cluster of six is the lower gave the observed wetting in 50 of 59 pairs, and wrongly said 'wets' in 9 and 'does not wet' in 0, while guessing that metals alone are wetted gets 50. No nitride, silica or passivated face was among these. The search can miss a form's lowest cluster, and the slab, its mesh or a sheet's cell can be too small. A search of twice the effort from another seed, on 25 random pairs whose surface mostly stays intact, ended over 0.1 eV lower for 8 of 129 structures and as much higher for 1 (by at most 1.2 eV, or 11% of that one's binding against free atoms). It found 6 forms that the first hadn't, and missed 3. With a denser mesh (and a metal one layer thicker) or a wider sheet, the binding per atom of 12 clusters of four against free atoms moved by at most 0.09 eV (2%). Heaped less flat moved by at most 0.11 eV (10% of its mean size), but for one case whose new search missed the lowest heap, by 2.0 eV."], "members": [{"member": "Ag", "note": "Its flat form's atoms differ in height by 0.9 Å, so that form isn't a level layer. A reacted structure lies 0.5 eV lower in r²SCAN+rVV10. Its own record lists doubts.", "r²SCAN+rVV10": 1.36, "PBEsol": 1.13, "rev-vdW-DF2": 1.2}, {"member": "Cu", "note": "Its flat form's atoms differ in height by 1.3 Å, so that form isn't a level layer. A reacted structure lies 0.9 eV lower in r²SCAN+rVV10. In PBEsol a structure is from another search. Its own record lists doubts.", "r²SCAN+rVV10": 1.35, "PBEsol": 1.15, "rev-vdW-DF2": 1.23}, {"member": "Mg", "note": "A reacted structure lies 0.7 eV lower in r²SCAN+rVV10. Its own record lists doubts.", "r²SCAN+rVV10": 1.2, "PBEsol": 0.91, "rev-vdW-DF2": 0.97}, {"member": "Zn", "note": "Its own record lists doubts.", "r²SCAN+rVV10": 1.21, "PBEsol": 1.0, "rev-vdW-DF2": 0.87}], "agreement": {"margin": 0.04, "all methods": {"on_each_member's_sign": {"agree": 4, "disagree": 0}, "on_each_pair's_order": {"agree": 4, "disagree": 1, "too_close_to_tell": 1}}, "PBEsol against r²SCAN+rVV10": {"on_each_member's_sign": {"agree": 4, "disagree": 0}, "on_each_pair's_order": {"agree": 4, "disagree": 0, "too_close_to_tell": 2}, "mean_difference": -0.233, "mean_absolute_difference_as_percent_of_the_mean_size": 18.2, "mean_absolute_difference_in_changes_between_members_as_percent_of_their_mean_size": 46.8}, "rev-vdW-DF2 against r²SCAN+rVV10": {"on_each_member's_sign": {"agree": 4, "disagree": 0}, "on_each_pair's_order": {"agree": 4, "disagree": 0, "too_close_to_tell": 2}, "mean_difference": -0.213, "mean_absolute_difference_as_percent_of_the_mean_size": 16.6, "mean_absolute_difference_in_changes_between_members_as_percent_of_their_mean_size": 117.7}}}]}